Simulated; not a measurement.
{"property": "segregation of a dopant, solute or vacancy to a planar fault", "host": "Ru", "host_structure": "fcc", "fault": "intrinsic stacking fault on (1 1 1)", "guest": "interstitial C", "series": ["Interstitials at the intrinsic stacking fault on (1 1 1) in fcc Ru"], "definition": "A segregation energy is that of the cell with the guest at a site, less that with it at the reference, 10.9 Å from the fault's middle. A negative one means that the fault binds the guest.", "method": "r²SCAN in VASP 6.6.1, with plane waves and PAW, in a fixed periodic cell of 132 sites, in which the faults lie 24 Å apart and the guest 9.3 Å from its images. The learned potential PET-MAD, which knows no charge, relaxed 12 starts, in the empty spheres near the fault and far from it. r²SCAN relaxed every atom from 4 starts, among them the potential's lowest forms, with no shake to break a start's symmetry. It took the PAW files Ru and C, and our own optimiser moved the atoms. Any Bader charges are critic2's, on VASP's grid, and any moments are within the PAW spheres. The plane waves had a cutoff of 500 eV, with Gaussian smearing of 0.2 eV, and energies are taken to zero width. It was relaxed on 4×4×1 k-points, and its energy is on 7×7×2. Each final structure was run with and without spin, on the coarser mesh, and the lower state kept. PBEsol and RPBE repeated the main sites as single points on r²SCAN's structures, at 500 and 500 eV. The structures were scaled by 0.993 for PBEsol and 1.009 for RPBE, which brings the pure host to that functional's own volume. There is no spin–orbit coupling, and no vibration or temperature. Neighbours are listed out to 3.27 Å, or to 1.22 times the nearest one's distance if that is more. The clean fault's and the perfect crystal's values are from smaller cells, with their own meshes and cutoffs.", "known_errors": "These segregation energies haven't been checked against measurements. Wider or longer cells, or denser k-meshes, moved the energies of ten substitutional solutes in nonmagnetic elemental metals by 0.005 eV (5%) on average, and at most by 0.02. Larger cells weren't tried in compounds. A search with three times the starts and no symmetry changed one of 13 cases drawn at random, none of them an interstitial, by over 0.01 eV. That was Ni in TiN, by 0.06, which can leave its site in several directions. A metal's expansion is an estimate, corrected by the finer mesh's stress and a guessed stiffness, and can differ by 0.05 Å from its relaxed structure's. Any checks and tests that are quoted were made in another program, our DFT code, on like cells. On six nonmagnetic solutes in metals, the two programs' segregation energies differed on average by 0.005 eV (6%) in r²SCAN, and 0.006 (9%) in PBEsol and RPBE.", "segregation_energy_on_the_lowest_site_found_in_the_fault's_own_layers_eV": {"r2SCAN": 1.021, "PBEsol": 0.999, "RPBE": 0.926}, "agreement": "The methods agree on the sign. They span 0.095, or 10% of their mean size.", "lowest_site_near_the_fault": {"height_ang": -4.34, "segregation_energy_eV": {"r2SCAN": 0.105, "PBEsol": 0.094, "RPBE": 0.091}}, "sites": [{"height_ang": 0.0, "segregation_energy_eV": {"r2SCAN": 1.996}, "r2SCAN": {"neighbours_ang": "6 Ru at 1.988", "bader_charge_e": -0.8, "segregation_on_the_coarser_mesh_eV": 2.002}}, {"height_ang": -2.29, "segregation_energy_eV": {"r2SCAN": 1.021, "PBEsol": 0.999, "RPBE": 0.926}, "r2SCAN": {"neighbours_ang": "3 Ru at 1.967, 3 Ru at 2.059, 1 Ru at 3.201", "bader_charge_e": -0.8, "segregation_on_the_coarser_mesh_eV": 1.085}}, {"height_ang": -4.34, "segregation_energy_eV": {"r2SCAN": 0.105, "PBEsol": 0.094, "RPBE": 0.091}, "r2SCAN": {"neighbours_ang": "3 Ru at 2.013, 3 Ru at 2.032", "bader_charge_e": -0.8, "segregation_on_the_coarser_mesh_eV": 0.131}}, {"height_ang": -10.88, "role": "the reference", "stands_at_eV": 0.0, "r2SCAN": {"neighbours_ang": "6 Ru at 2.022", "bader_charge_e": -0.8}}], "relaxation_volume_at_the_reference_from_the_cell's_pressure_r2SCAN_ang3": 7.5, "clean_fault_r2SCAN": {"energy_mJ_per_m2": -605, "expansion_along_the_normal_ang": -0.1, "volume_for_each_site_ang3": 13.51}, "perfect_crystal_r2SCAN": {"space_group": "Fm-3m (225)", "unstrained_cell_to_which_the_indices_refer": {"a_ang": 3.786, "b_ang": 3.786, "c_ang": 3.786, "alpha": 90.0, "beta": 90.0, "gamma": 90.0}, "bulk_modulus_at_fixed_shape_and_sites_GPa": 333}, "structures_r2SCAN": {"about": "The atoms are those nearest the guest, in Å from it, with z along the fault's normal.", "cell_ang": [[8.031, -4.637, 0.0], [0.0, 9.273, 0.0], [0.0, 0.0, 23.945]], "at_a_height_of_-2.29_ang": ["C 0.000 0.000 0.000", "Ru 0.000 1.671 -1.038", "Ru -1.447 -0.836 -1.038", "Ru 1.447 -0.836 -1.038", "Ru -1.393 0.805 1.284", "Ru 1.393 0.805 1.284", "Ru 0.000 -1.609 1.284", "Ru 0.000 0.000 -3.201", "Ru 2.714 1.567 -0.957", "Ru 0.000 -3.134 -0.957", "Ru -2.714 1.567 -0.957", "Ru 0.000 3.111 1.255", "Ru -2.694 -1.556 1.255", "Ru 2.694 -1.556 1.255", "Ru 0.000 1.556 3.374", "Ru -1.347 -0.778 3.374", "Ru 1.347 -0.778 3.374", "Ru -2.679 0.021 -3.148", "Ru -1.358 2.310 -3.148", "Ru 1.358 2.310 -3.148", "Ru 2.679 0.021 -3.148", "Ru -1.321 -2.331 -3.148", "Ru 1.321 -2.331 -3.148", "Ru 2.682 -3.091 -0.918", "Ru -1.336 3.868 -0.918", "Ru 2.675 3.082 1.244", "Ru 4.007 0.775 1.244", "Ru -1.332 -3.857 1.244", "Ru 1.332 -3.857 1.244", "Ru -4.007 0.775 1.244"], "at_the_reference": ["C 0.000 0.000 0.000", "Ru 1.427 0.824 1.170", "Ru 0.000 -1.648 1.170", "Ru -1.427 0.824 1.170", "Ru -1.426 -0.823 -1.175", "Ru 0.000 1.646 -1.175", "Ru 1.426 -0.823 -1.175", "Ru -2.708 -1.564 1.112", "Ru 2.708 -1.564 1.112", "Ru 0.000 3.127 1.112", "Ru 2.708 1.564 -1.115", "Ru 0.000 -3.127 -1.115", "Ru -2.708 1.564 -1.115", "Ru 0.000 0.000 -3.331", "Ru 0.000 0.000 3.337", "Ru 2.676 3.081 1.083", "Ru 4.006 0.777 1.083", "Ru -1.330 -3.858 1.083", "Ru 1.330 -3.858 1.083", "Ru -4.006 0.777 1.083", "Ru -2.676 3.081 1.083", "Ru 4.009 -0.775 -1.087", "Ru -2.675 -3.084 -1.087", "Ru -1.333 3.859 -1.087", "Ru 1.333 3.859 -1.087", "Ru 2.675 -3.084 -1.087", "Ru -4.009 -0.775 -1.087", "Ru 1.355 2.309 -3.289", "Ru 2.677 0.018 -3.289", "Ru -1.323 -2.328 -3.289"]}, "run_times": ["r²SCAN relaxation of the perfect crystal, in VASP (1 atoms): 294 s on 16 vCPUs (AMD EPYC).", "r²SCAN relaxation of a fault, with single points of it and of the perfect crystal, in VASP (11 atoms): 1,839 s on 32 vCPUs (AMD EPYC).", "a search of a guest's sites and forms on the learned potential PET-MAD (132 atoms): 77 s on 16 vCPUs (AMD EPYC).", "r²SCAN runs of the wide cell without a guest, in VASP, 2 runs (132 atoms): 8,462 to 9,485 s each on 32 vCPUs (AMD EPYC).", "r²SCAN relaxation and single point of a guest at one site, in VASP, 4 runs (133 atoms): 8,586 to 13,202 s each on 32 vCPUs (AMD EPYC).", "PBEsol search for the perfect crystal's volume, in VASP (1 atoms): 49 s on 16 vCPUs (AMD EPYC).", "PBEsol single points on r²SCAN's structures, in VASP, 3 runs (133 atoms): 5,554 to 6,875 s each on 32 vCPUs (AMD EPYC).", "RPBE search for the perfect crystal's volume, in VASP (1 atoms): 65 s on 16 vCPUs (AMD EPYC).", "RPBE single points on r²SCAN's structures, in VASP, 3 runs (133 atoms): 5,702 to 6,838 s each on 32 vCPUs (AMD EPYC)."]}